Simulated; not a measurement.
{"property": "nucleation of a metal on a surface: a small cluster, flat against heaped", "metal": "Sb", "atoms": 2, "substrate": "Mo(110)", "series": ["Sb clusters on Mo(110), by the number of atoms", "Clusters of 2 atoms on Mo(110), by the metal", "Clusters of 2 Sb atoms, by the substrate"], "slab": "The slab was cut from the bulk crystal, and its lowest 48 atoms are held. Its cell has 96 atoms.", "method": "Plane-wave PAW DFT, with a dipole correction, a 3×3 k-mesh and 0.15 eV of Gaussian smearing, from which the energies are extrapolated to none. r²SCAN+rVV10 (cutoff 450 eV) chose the structures. RPBE (420 eV) and PBEsol (420 eV) relaxed those again wherever they give a value, with no wider search. Each of these has its own lattice constant. In the DFT code each final energy had a search for lower electronic states with collinear spins, which doesn't try every magnetic order. There is no spin–orbit, zero-point or thermal term, and no vibrations were calculated. The free atom is in each method's lowest state, which needn't be the real atom's.", "search": "The learned potentials PET-MAD-S v1.6.0 and PET-OMat-S v1.0.0 (with D3) relaxed 200 random, grown and altered starts, and any that split or came within 4.3 Å of its periodic image was dropped. r²SCAN+rVV10 at 450 eV on a 2×2 k-mesh shifted off Γ began to relax 6 of their low structures, and went on with 4, of which 2 had the full settings. A potential also chose some of the relaxations' steps, but every structure here ends on DFT's own forces (at most 0.06 eV/Å, or 0.08 in the other relaxed methods).", "definitions": "A cluster is heaped if an atom sits on top of others, or stands over 1.2 Å above one and clearly further from the slab, so an upright one counts. Any other is called flat, and can be tilted, puckered or even three-dimensional. Either may be a saddle. One under which a bond of the slab has parted counts apart, as reacted. Reactions, alloying and defects weren't searched for. But for their difference, the energies are of the lower of flat and heaped, and a positive binding is a gain.", "known_errors": "This method missed our own marks against measurements. In r²SCAN+rVV10, dimers' binding on metals had a median error of 47% (0.09 eV; always guessing the measured median gives 34%), too strong in 6 of 14, with the right sign in 10 of 11 changes over 0.1 eV. Lone atoms' binding, nearly all on metals, had a median error of 26% (0.53 eV; always guessing the measured median gives 15%), too strong in 21 of 26, with the right sign in 48 of 62 changes over 0.1 eV. Whether the flat cluster of six is the lower gave the observed wetting in 50 of 59 pairs, and wrongly said 'wets' in 9 and 'does not wet' in 0, while guessing that metals alone are wetted gets 50. No nitride, silica or passivated face was among these. A search of twice the effort from another seed, on 25 random pairs of this sort, ended over 0.1 eV lower for 8 of 129 structures and as much higher for 1 (by at most 1.2 eV, or 11% of that one's binding against free atoms). It found 6 forms that the first hadn't, and missed 3. With a denser mesh (and a metal one layer thicker) or a wider sheet, the binding per atom of 12 clusters of four against free atoms moved by at most 0.09 eV (2%). Heaped less flat moved by at most 0.11 eV (10% of its mean size), but for one case whose new search missed the lowest heap, by 2.0 eV.", "energies_eV": {"binding per atom, against lone adatoms": {"r²SCAN+rVV10": -0.12, "RPBE": -0.11, "PBEsol": -0.08}, "binding of the last atom, against a lone adatom": {"r²SCAN+rVV10": -0.23, "RPBE": -0.21, "PBEsol": -0.16}, "binding per atom, against free atoms": {"r²SCAN+rVV10": 4.75, "RPBE": 4.02, "PBEsol": 4.95}}, "agreement_on_the_sign": {"binding per atom, against lone adatoms": "all 3 methods agree"}, "forms_not_found": {"heaped": "Of the heaped structures that r²SCAN+rVV10 followed, 2 became flat."}, "structures_in_r²SCAN+rVV10": {"surface_cell_ang": [[10.89, -7.7], [7.26, 10.27]], "flat": {"shape": "a line", "raised_atoms": 0, "distances_between_neighbours_ang": [3.38], "each_atom's_nearest_in_the_slab_ang": ["Mo 2.70, Mo 2.76, Mo 3.06, Mo 3.06", "Mo 2.70, Mo 2.76, Mo 3.06, Mo 3.06"], "heights_over_the_clean_slab's_highest_atom_but_H_ang": [2.19, 2.19], "largest_move_of_a_slab_atom_but_H_ang": 0.09, "bader_charge_e": -0.65, "atoms'_Hirshfeld_moments_muB": [0.0, 0.0], "moment_of_the_cell_muB": 0.0, "work_function_eV": 4.81, "binding_within_the_cluster_lifted_off_and_frozen_eV": 1.14, "binding_of_that_frozen_cluster_to_the_slab_eV": 8.35, "distance_to_its_periodic_image_ang": 9.2, "atoms_from_its_middle_ang": ["Sb -0.97 -1.38 0.00", "Sb 0.97 1.38 0.00"], "nearest_slab_atoms_ang": ["Mo 1.86 2.63 -2.22", "Mo -1.86 -2.63 -2.22", "Mo 0.00 0.00 -2.18", "Mo 0.89 -2.58 -2.11", "Mo -0.89 2.58 -2.11", "Mo 2.73 0.02 -2.11", "Mo -2.73 -0.02 -2.11"]}}, "lone_adatom": {"binding_against_the_free_atom_eV": {"r²SCAN+rVV10": 4.86, "RPBE": 4.12, "PBEsol": 5.03}, "in_r²SCAN+rVV10": {"each_atom's_nearest_in_the_slab_ang": ["Mo 2.71, Mo 2.71, Mo 3.03, Mo 3.03"], "heights_over_the_clean_slab's_highest_atom_but_H_ang": [2.15], "largest_move_of_a_slab_atom_but_H_ang": 0.09, "bader_charge_e": -0.42, "atoms'_Hirshfeld_moments_muB": [0.0], "moment_of_the_cell_muB": 0.0, "work_function_eV": 4.78}}, "free_atom's_unpaired_electrons": {"r²SCAN+rVV10": 3.0, "RPBE": 3.0, "PBEsol": 3.0}, "clean_slab_in_r²SCAN+rVV10": {"work_function_eV": 4.75}, "run_times": ["search for a cluster's structures on the learned potential PET-MAD-S v1.6.0, 2 runs (97 to 98 atoms): 152 to 325 s each on 8 vCPUs (Intel Xeon).", "search for a cluster's structures on the learned potential PET-OMat-S v1.0.0, 2 runs (97 to 98 atoms): 76 to 221 s each on 8 vCPUs (AMD EPYC, Intel Xeon).", "r²SCAN+rVV10 points of a first look at a cluster (first steps chosen on PET-MAD-S v1.6.0, corrected to them), in the DFT code, 3 runs (97 to 98 atoms): 239 to 431 s each on 8 vCPUs (AMD EPYC 9755, Intel Xeon).", "r²SCAN+rVV10 points of a first look at a cluster (first steps chosen on PET-OMat-S v1.0.0, corrected to them), in the DFT code, 4 runs (98 atoms): 297 to 356 s each on 8 vCPUs (AMD EPYC 9755).", "r²SCAN+rVV10 points that relax a cluster (first steps chosen on PET-MAD-S v1.6.0, corrected to them), in the DFT code, 2 runs (97 to 98 atoms): 165 to 217 s each on 8 vCPUs (AMD EPYC 9755).", "r²SCAN+rVV10 points that relax a cluster (first steps chosen on PET-OMat-S v1.0.0, corrected to them), in the DFT code, 2 runs (98 atoms): 1,841 to 1,863 s each on 8 vCPUs (AMD EPYC 9755).", "r²SCAN+rVV10 points that relax a cluster, with the search for lower states (first steps chosen on PET-MAD-S v1.6.0, corrected to them), in the DFT code, 2 runs (97 to 98 atoms): 937 to 1,051 s each on 32 vCPUs (AMD EPYC 9755).", "r²SCAN+rVV10 points that relax a cluster, with the search for lower states (first steps chosen on PET-OMat-S v1.0.0, corrected to them), in the DFT code (98 atoms): 1,045 s on 32 vCPUs (AMD EPYC 9755).", "RPBE points that relax a cluster, with the search for lower states (first steps chosen on PET-MAD-S v1.6.0, corrected to them), in the DFT code, 2 runs (97 to 98 atoms): 359 to 409 s each on 32 vCPUs (AMD EPYC 9755).", "PBEsol points that relax a cluster, with the search for lower states (first steps chosen on PET-MAD-S v1.6.0, corrected to them), in the DFT code, 2 runs (97 to 98 atoms): 427 to 456 s each on 32 vCPUs (AMD EPYC 9755).", "r²SCAN+rVV10 single points of a cluster lifted off its slab, with the search for lower states, in the DFT code (2 atoms): 65 s on 8 vCPUs (AMD EPYC 9755).", "r²SCAN+rVV10 relaxation of a bulk metal in the DFT code (1 atoms): 9 s on 8 vCPUs (AMD EPYC).", "r²SCAN+rVV10 relaxation of a clean slab (96 atoms): 973 s on 16 vCPUs (AMD EPYC).", "test of whether clusters break a slab's bonds, on the learned potential PET-MAD-S v1.6.0 (100 atoms): 132 s on 4 vCPUs (AMD EPYC).", "test of whether clusters break a slab's bonds, on the learned potential PET-OMat-S v1.0.0 (100 atoms): 89 s on 4 vCPUs (AMD EPYC).", "RPBE relaxation of a bulk metal in the DFT code (1 atoms): 7 s on 8 vCPUs (AMD EPYC).", "RPBE relaxation of a clean slab, 2 runs (96 atoms): 52 to 406 s each on 16 vCPUs (AMD EPYC).", "PBEsol relaxation of a bulk metal in the DFT code (1 atoms): 7 s on 8 vCPUs (AMD EPYC).", "PBEsol relaxation of a clean slab, 2 runs (96 atoms): 48 to 577 s each on 16 vCPUs (AMD EPYC).", "r²SCAN+rVV10 single point of a clean slab, with the search for lower states, in the DFT code (96 atoms): 891 s on 16 vCPUs (AMD EPYC).", "r²SCAN+rVV10 states of a free atom in the DFT code (1 atoms): 40 s on 8 vCPUs (AMD EPYC).", "RPBE single point of a clean slab, with the search for lower states, in the DFT code (96 atoms): 519 s on 16 vCPUs (AMD EPYC).", "RPBE states of a free atom in the DFT code (1 atoms): 14 s on 8 vCPUs (AMD EPYC).", "PBEsol single point of a clean slab, with the search for lower states, in the DFT code (96 atoms): 446 s on 16 vCPUs (AMD EPYC).", "PBEsol states of a free atom in the DFT code (1 atoms): 12 s on 8 vCPUs (AMD EPYC)."]}